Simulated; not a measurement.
{"series": "The slip by 1/3[1 -1 0 0] on (0 0 0 1) in hcp Hf, by normal strain", "what_changes": "the normal strain", "about": "These values are gathered from the members' own records, and the series may have further members that aren't given here. A pair of members is compared in the methods that have both. The methods disagree on it if two put it in opposite orders, each by more than any stated margin, and it's otherwise too close to tell if one is within that margin. Signs are counted likewise. A percentage is null where the mean size is within the margin. Agreement between methods doesn't show that they're right.", "quantities": [{"quantity": "the highest energy on the straight path, in mJ/m²", "methods_and_checks": [{"for": ["−3% of normal strain", "+3% of normal strain"], "about": "r²SCAN relaxed a member in the DFT code, with plane waves and PAW, and any other functional is a single point on that structure, scaled to its own volume but for HSE06 and TASK. The strain lies along the normal, with the plane's lattice held. Every functional's energy is at r²SCAN's constant normal stress, and counts the work done against that, which is most of the strain's effect, so their agreement on it says little. The energy of slip hasn't been checked against measurements. The effect of strain or of carriers hasn't been checked against measurements."}, {"for": ["none"], "about": "r²SCAN relaxed a member in the DFT code, with plane waves and PAW, and any other functional is a single point on that structure, scaled to its own volume but for HSE06 and TASK. The energy of slip hasn't been checked against measurements."}], "members": [{"member": "−3% of normal strain", "note": "r²SCAN gave atoms moments of up to 0.19 μB, though the host isn't a magnet. It tends to overstate metals' magnetism.", "r2SCAN": 582.0, "PBEsol": 481.0, "RPBE": 501.0, "LDA": 445.0}, {"member": "none", "note": "r²SCAN gave atoms moments of up to 0.28 μB, though the host isn't a magnet. It tends to overstate metals' magnetism.", "r2SCAN": 515.0, "PBEsol": 437.0, "RPBE": 434.0, "LDA": 416.0}, {"member": "+3% of normal strain", "note": "r²SCAN gave atoms moments of up to 0.31 μB, though the host isn't a magnet. It tends to overstate metals' magnetism.", "r2SCAN": 435.0, "PBEsol": 383.0, "RPBE": 358.0, "LDA": 378.0}], "agreement": {"margin": 5.0, "all methods": {"on_each_member's_sign": {"agree": 3, "disagree": 0}, "on_each_pair's_order": {"agree": 3, "disagree": 0}}, "PBEsol against r2SCAN": {"on_each_member's_sign": {"agree": 3, "disagree": 0}, "on_each_pair's_order": {"agree": 3, "disagree": 0}, "mean_difference": -77.0, "mean_absolute_difference_as_percent_of_the_mean_size": 15.1, "mean_absolute_difference_in_changes_between_members_as_percent_of_their_mean_size": 33.3}, "RPBE against r2SCAN": {"on_each_member's_sign": {"agree": 3, "disagree": 0}, "on_each_pair's_order": {"agree": 3, "disagree": 0}, "mean_difference": -79.7, "mean_absolute_difference_as_percent_of_the_mean_size": 15.6, "mean_absolute_difference_in_changes_between_members_as_percent_of_their_mean_size": 2.7}, "LDA against r2SCAN": {"on_each_member's_sign": {"agree": 3, "disagree": 0}, "on_each_pair's_order": {"agree": 3, "disagree": 0}, "mean_difference": -97.7, "mean_absolute_difference_as_percent_of_the_mean_size": 19.1, "mean_absolute_difference_in_changes_between_members_as_percent_of_their_mean_size": 54.4}}}]}